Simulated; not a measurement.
{"formula": "Fr3Sr2F7", "space_group": "I4/mmm", "property": "effective masses", "method": {"name": "r²SCAN without spin–orbit coupling or phonons, as the bare bands' conductivity masses, averaged over each edge's carriers at 300 K", "program": "The DFT code and BoltzTraP2 26.3.1"}, "notes": ["A carrier's mass is the harmonic mean over directions.", "The distance to the next band is the least at one k-point, among the states within 0.1 eV of the edge.", "Spin–orbit coupling on its heavy atoms can change the masses markedly.", "Coordinates of k are in the reciprocal axes of the conventional cell.", "The remaining notes are on the crystal's structure and ground state.", "Nearly all the compounds of Fr from which the hull is built are copies of like elements' compounds, so a missing competing phase is likelier than usual.", "The gap of a halide in r²SCAN is typically 25 to 35% too narrow, by our tests.", "With spin–orbit coupling a gap in r²SCAN is usually too narrow, so it needn't be nearer the real one than the gap without."], "caution": "Some of these results are doubtful; see the notes after them.", "structure": {"cell": {"a": 4.774, "c": 24.821}, "sites": [["Fr", "2a", 0, 0, 0], ["Fr", "4e", 0, 0, 0.1873], ["Sr", "4e", 0, 0, 0.403], ["F", "2b", 0, 0, 0.5], ["F", "4e", 0, 0, 0.3066], ["F", "8g", 0, 0.5, 0.0959]], "relaxed_in": "r²SCAN", "starting_structure": "a guess, made by putting other elements into another crystal's structure, with its cell estimated from like compounds, by learned potentials and a fit to DFT's volumes"}, "values": {"electron_mass_mₑ": 0.44, "electron_masses_by_direction_mₑ": {"in the ab plane": 0.41, "along c": 0.53}, "electron_density_of_states_mass_mₑ": 0.44, "effective_density_of_conduction_states_at_300_K_per_cm3": 7.2e+18, "conduction_bottom_at": "Γ", "distance_to_the_next_conduction_band_eV": 1.11, "hole_mass_mₑ": 7.8, "hole_masses_by_direction_mₑ": {"in the ab plane": 5.9, "along c": 24}, "hole_density_of_states_mass_mₑ": 18, "effective_density_of_valence_states_at_300_K_per_cm3": 1.8e+21, "valence_top_at": "zone-boundary point k = (0.5, 0.5, 0)", "distance_to_the_next_valence_band_eV": 0.0}, "ground_state": {"method": "r²SCAN", "program": "dft", "energy_above_hull_meV_per_atom": 5, "magnetic_order": "none"}, "notes_on_the_results": {"notes": ["Two bands meet at the valence top, to within 5 meV."], "on_the_method": {"known_error": "We have no test on bands as narrow as its holes', whose masses depend strongly on the functional, and whose real carriers often hop as small polarons, while in our tests the electrons' masses of 12 semiconductors were 8% off HSE06's."}}, "run_times": {"this_property": ["r²SCAN single point with band energies, 2 runs (12 atoms, 49 k-points): 13 s (bands at 3 k-points) and 22 s (bands at 30 k-points) on 4 vCPUs (Intel Xeon).", "r²SCAN single point with band energies, 4 runs (12 atoms, 49 k-points): from 13 s (bands at 173 k-points) to 32 s (bands at 250 k-points) on 16 vCPUs, summing to 80 s.", "BoltzTraP2, band interpolation and Boltzmann transport (12 atoms, 9 bands, 420 irreducible k-points): 12 s on 4 vCPUs (Intel Xeon).", "Together these used 24 vCPU-minutes."]}}